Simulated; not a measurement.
{"series": "The (111) films of TiSi2 (C54) with both faces ending in Si that, as cut, lies 0.28 Å above the next layer, of Si, with N on the upper face", "what_changes": "the thickness", "about": "These values are gathered from the members' own records, and the series may have further members that aren't given here. A pair of members is compared in the methods that have both. The methods disagree on it if two put it in opposite orders, each by more than any stated margin, and it's otherwise too close to tell if one is within that margin. Signs are counted likewise. A percentage is null where the mean size is within the margin. Agreement between methods doesn't show that they're right.", "quantities": [{"quantity": "the ballistic conductance per area along [1-10], in 1/(fΩ m²)", "methods_and_checks": ["Plane-wave DFT in VASP, for perfect, free-standing cuts through the crystal, relaxed in r²SCAN, and scaled to each other method's lattice. The cover has one atom in each repeat of the bare film, or 4.4 per nm². It's perfectly ordered, so it changes the bands but scatters nothing. Its atoms lie 4.8 Å apart, in rows that are 4.7 Å apart and run at 0° to [1-10] and 76° to [10-1]. Sizes are nominal. The ballistic conductance counts the open channels at 300 K, and isn't a resistivity. It hasn't been checked against measurements."], "members": [{"member": "0.87 nm, of Ti4NSi10", "note": "Of the bare film. An atom moved by 0.7 Å from the ideal cut, so this has partly rebuilt itself, and may no longer have the named faces or the crystal's packing.", "r²SCAN": 0.421, "PBEsol": 0.429, "RPBE": 0.416}, {"member": "1.24 nm, of Ti6NSi14", "note": "Of the bare film. An atom moved by 0.7 Å from the ideal cut, so this has partly rebuilt itself, and may no longer have the named faces or the crystal's packing.", "r²SCAN": 0.382, "PBEsol": 0.392, "RPBE": 0.381}], "agreement": {"margin": 0.02, "all methods": {"on_each_member's_sign": {"agree": 2, "disagree": 0}, "on_each_pair's_order": {"agree": 1, "disagree": 0}}, "PBEsol against r²SCAN": {"on_each_member's_sign": {"agree": 2, "disagree": 0}, "on_each_pair's_order": {"agree": 1, "disagree": 0}, "mean_difference": 0.009, "mean_absolute_difference_as_percent_of_the_mean_size": 2.2, "mean_absolute_difference_in_changes_between_members_as_percent_of_their_mean_size": 5.1}, "RPBE against r²SCAN": {"on_each_member's_sign": {"agree": 2, "disagree": 0}, "on_each_pair's_order": {"agree": 1, "disagree": 0}, "mean_difference": -0.003, "mean_absolute_difference_as_percent_of_the_mean_size": 0.7, "mean_absolute_difference_in_changes_between_members_as_percent_of_their_mean_size": 10.3}}}, {"quantity": "the ballistic conductance per area along [10-1], in 1/(fΩ m²)", "methods_and_checks": ["Plane-wave DFT in VASP, for perfect, free-standing cuts through the crystal, relaxed in r²SCAN, and scaled to each other method's lattice. The cover has one atom in each repeat of the bare film, or 4.4 per nm². It's perfectly ordered, so it changes the bands but scatters nothing. Its atoms lie 4.8 Å apart, in rows that are 4.7 Å apart and run at 0° to [1-10] and 76° to [10-1]. Sizes are nominal. The ballistic conductance counts the open channels at 300 K, and isn't a resistivity. It hasn't been checked against measurements."], "members": [{"member": "0.87 nm, of Ti4NSi10", "note": "Of the bare film. An atom moved by 0.7 Å from the ideal cut, so this has partly rebuilt itself, and may no longer have the named faces or the crystal's packing.", "r²SCAN": 0.355, "PBEsol": 0.356, "RPBE": 0.354}, {"member": "1.24 nm, of Ti6NSi14", "note": "Of the bare film. An atom moved by 0.7 Å from the ideal cut, so this has partly rebuilt itself, and may no longer have the named faces or the crystal's packing.", "r²SCAN": 0.349, "PBEsol": 0.346, "RPBE": 0.345}], "agreement": {"margin": 0.02, "all methods": {"on_each_member's_sign": {"agree": 2, "disagree": 0}, "on_each_pair's_order": {"agree": 0, "disagree": 0, "too_close_to_tell": 1}}, "PBEsol against r²SCAN": {"on_each_member's_sign": {"agree": 2, "disagree": 0}, "on_each_pair's_order": {"agree": 0, "disagree": 0, "too_close_to_tell": 1}, "mean_difference": -0.001, "mean_absolute_difference_as_percent_of_the_mean_size": 0.6, "mean_absolute_difference_in_changes_between_members_as_percent_of_their_mean_size": null}, "RPBE against r²SCAN": {"on_each_member's_sign": {"agree": 2, "disagree": 0}, "on_each_pair's_order": {"agree": 0, "disagree": 0, "too_close_to_tell": 1}, "mean_difference": -0.0025, "mean_absolute_difference_as_percent_of_the_mean_size": 0.7, "mean_absolute_difference_in_changes_between_members_as_percent_of_their_mean_size": null}}}, {"quantity": "the adsorption energy over half a molecule, in eV", "methods_and_checks": ["Plane-wave DFT in VASP, for perfect, free-standing cuts through the crystal, relaxed in r²SCAN, and scaled to each other method's lattice. The cover has one atom in each repeat of the bare film, or 4.4 per nm². It's perfectly ordered, so it changes the bands but scatters nothing. Its atoms lie 4.8 Å apart, in rows that are 4.7 Å apart and run at 0° to [1-10] and 76° to [10-1]. Sizes are nominal. The ballistic conductance counts the open channels at 300 K, and isn't a resistivity. It hasn't been checked against measurements."], "members": [{"member": "0.87 nm, of Ti4NSi10", "note": "Of the bare film. An atom moved by 0.7 Å from the ideal cut, so this has partly rebuilt itself, and may no longer have the named faces or the crystal's packing.", "r²SCAN": -1.36, "PBEsol": -1.29, "RPBE": -0.85}, {"member": "1.24 nm, of Ti6NSi14", "note": "Of the bare film. An atom moved by 0.7 Å from the ideal cut, so this has partly rebuilt itself, and may no longer have the named faces or the crystal's packing.", "r²SCAN": -1.34, "PBEsol": -1.29, "RPBE": -0.84}], "agreement": {"margin": 0.03, "all methods": {"on_each_member's_sign": {"agree": 2, "disagree": 0}, "on_each_pair's_order": {"agree": 0, "disagree": 0, "too_close_to_tell": 1}}, "PBEsol against r²SCAN": {"on_each_member's_sign": {"agree": 2, "disagree": 0}, "on_each_pair's_order": {"agree": 0, "disagree": 0, "too_close_to_tell": 1}, "mean_difference": 0.06, "mean_absolute_difference_as_percent_of_the_mean_size": 4.4, "mean_absolute_difference_in_changes_between_members_as_percent_of_their_mean_size": null}, "RPBE against r²SCAN": {"on_each_member's_sign": {"agree": 2, "disagree": 0}, "on_each_pair's_order": {"agree": 0, "disagree": 0, "too_close_to_tell": 1}, "mean_difference": 0.505, "mean_absolute_difference_as_percent_of_the_mean_size": 37.4, "mean_absolute_difference_in_changes_between_members_as_percent_of_their_mean_size": null}}}]}